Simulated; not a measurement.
{"formula": "Gd3YAu4", "space_group": "Pmm2", "property": "orbital make-up of the electronic states", "method": {"name": "r²SCAN, with Löwdin's projections of the states", "program": "our DFT code", "known_error": "In our tests on 61 crystals, our DFT code and VASP agreed within 0.05 eV on a centre and 1 point on a share nine times in ten, but another choice of orbitals often changes a share by 10 to 60% of itself, and typically moves a centre by 0.1 eV, or by 0.3 for an early metal's d and 0.7 for a metal's p."}, "notes": ["Our DFT code projects the states on free atoms' orbitals, made orthogonal by Löwdin's method, and our own script averages over energy, so counts and shares are approximate.", "A shell's centre is the mean energy of the middle 80% of its filled states, over all its element's atoms, and its marks are the means around their 10% and 90% points. Its count includes its share of the bonds, so a formally empty shell has one too.", "r²SCAN puts Gd's filled 4f states about 3 eV too high, and its empty ones too low.", "Energies are from the Fermi level, and states are counted down to −12 eV, or −17 for Gd 5d and Y 4d. A shell may have gaps between its marks, so its centre is a mean and needn't be a level. Weight in a distant band can pull a mark far out, and the centre too.", "Densities of states are of both spins, and are converged to about 5%, except beside narrow peaks and in dips. Those at the Fermi level are averaged over about 0.1 eV, so beside a steep edge they take in its tail.", "The rest of the states lies in shells that aren't named, such as most elements' outer s, or in no orbital, as between the atoms. Most metals' empty p shells aren't projected on, so their neighbours' counts and shares take in part of that weight.", "The d shells of Gd and Y are wide enough to take in part of the neighbours' states, so their weight in the filled states and at the Fermi level can be too high.", "These states are calculated without spin–orbit coupling, which would split Au 5d and Gd 4f.", "The remaining notes are on the crystal's structure and ground state.", "r²SCAN can choose the wrong magnetic order in a metal."], "caution": "The crystal's structure or ground state is in some doubt; see the notes after the results.", "values": {"filled_shells": {"Gd 5d": {"electrons_per_atom": 2.2, "centre_eV": -2.42, "lower_mark_eV": -5.8, "upper_mark_eV": -0.2}, "Gd 4f": {"electrons_per_atom": 7.1, "centre_eV": -5.71, "lower_mark_eV": -5.9, "upper_mark_eV": -5.4}, "Y 4d": {"electrons_per_atom": 2.1, "centre_eV": -2.37, "lower_mark_eV": -5.8, "upper_mark_eV": -0.2}, "Au 5d": {"electrons_per_atom": 9.5, "centre_eV": -5.15, "lower_mark_eV": -6.0, "upper_mark_eV": -4.3}}, "states_at_the_fermi_level_per_eV_per_atom": 0.66, "mean_states_per_eV_per_atom_in_ranges_from_the_fermi_level": {"−1.5 to 0 eV": 0.57, "−0.3 to 0 eV": 0.69, "0 to 0.3 eV": 0.65, "0 to 1.5 eV": 2.05}, "shares_at_the_fermi_level_percent": {"Gd 5d": 50, "Y 4d": 17, "Gd 4f": 3, "Au 5d": 3, "the rest": 26}, "states_at_the_fermi_level_per_eV_per_atom_of_its_element": {"Gd 5d": 0.89, "Gd 4f": 0.06, "Y 4d": 0.9, "Au 5d": 0.042}}, "structure": {"cell": {"a": 3.782, "b": 4.652, "c": 11.057}, "sites": [["Gd", "1a", 0, 0, 0], ["Gd", "1b", 0, 0.5, 0.2775], ["Gd", "1c", 0.5, 0, 0.5027], ["Y", "1d", 0.5, 0.5, 0.7767], ["Au", "1a", 0, 0, 0.7275], ["Au", "1b", 0, 0.5, 0.5532], ["Au", "1c", 0.5, 0, 0.2265], ["Au", "1d", 0.5, 0.5, 0.0504]], "relaxed_in": "r²SCAN", "starting_structure": "a guess, made by putting other elements into another crystal's structure, and relaxing or resizing it with learned potentials"}, "ground_state": {"method": "r²SCAN", "program": "our DFT code", "energy_above_hull_meV_per_atom": 1, "magnetic_order": "antiferromagnetic", "kind_of_order_is_decided_in_this_method": false}, "notes_on_the_results": {"notes": ["Within 1.5 eV of the Fermi level the density of states, per eV and atom and averaged over about 0.1 eV, is highest (9.58) at +1.45 eV. Within 1.5 eV of the Fermi level it is lowest (0.28) at the lower end of that range.", "The remaining notes are on the crystal's structure and ground state.", "The magnetic order is undecided, since the lowest states are too close to rank with confidence."]}, "run_times": {"this_property": ["Our DFT code, r²SCAN single point with density of states (16 atoms, 144 k-points, 726-point k-mesh for the density of states, spin-polarised): 17 min on 16 vCPUs (Intel Xeon)."]}}